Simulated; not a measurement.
{"formula": "La2Ru3Si5", "space_group": "Ibam", "property": "orbital make-up of the electronic states", "method": {"name": "r²SCAN, with Löwdin's projections of the states", "program": "our DFT code", "known_error": "In our tests on 61 crystals, our DFT code and VASP agreed within 0.05 eV on a centre and 1 point on a share nine times in ten, but another choice of orbitals often changes a share by 10 to 60% of itself, and typically moves a centre by 0.1 eV, or by 0.3 for an early metal's d and 0.7 for a metal's p."}, "notes": ["Our DFT code projects the states on free atoms' orbitals, made orthogonal by Löwdin's method, and our own script averages over energy, so counts and shares are approximate.", "A shell's centre is the mean energy of the middle 80% of its filled states, over all its element's atoms, and its marks are the means around their 10% and 90% points. Its count includes its share of the bonds, so a formally empty shell has one too.", "Energies are from the Fermi level, and states are counted down to −12 eV, or −17 for La 5d and Si 3p. A shell may have gaps between its marks, so its centre is a mean and needn't be a level. Weight in a distant band can pull a mark far out, and the centre too.", "Densities of states are of both spins, and are converged to about 5%, except beside narrow peaks and in dips. Those at the Fermi level are averaged over about 0.1 eV, so beside a steep edge they take in its tail.", "The rest of the states lies in shells that aren't named, such as most elements' outer s, or in no orbital, as between the atoms. Most metals' empty p shells aren't projected on, so their neighbours' counts and shares take in part of that weight.", "The d shell of La is wide enough to take in part of the neighbours' states, so its weight in the filled states and at the Fermi level can be too high.", "The f shell of La is empty in the free atom, so its count is mixed in from other states, and its weight in the filled states and at the Fermi level depends much on the projection."], "values": {"filled_shells": {"La 5d": {"electrons_per_atom": 2.3, "centre_eV": -2.83, "lower_mark_eV": -8.0, "upper_mark_eV": -0.5}, "La 4f": {"electrons_per_atom": 0.2, "centre_eV": -1.96, "lower_mark_eV": -5.4, "upper_mark_eV": -0.3}, "Ru 4d": {"electrons_per_atom": 7.5, "centre_eV": -2.45, "lower_mark_eV": -4.9, "upper_mark_eV": -0.8}, "Si 3p": {"electrons_per_atom": 2.7, "centre_eV": -3.59, "lower_mark_eV": -8.4, "upper_mark_eV": -1.0}}, "states_at_the_fermi_level_per_eV_per_atom": 0.26, "mean_states_per_eV_per_atom_in_ranges_from_the_fermi_level": {"−1.5 to 0 eV": 0.75, "−0.3 to 0 eV": 0.54, "0 to 0.3 eV": 0.26, "0 to 1.5 eV": 0.38}, "shares_at_the_fermi_level_percent": {"Ru 4d": 40, "Si 3p": 28, "La 5d": 19, "La 4f": 3, "the rest": 10}, "states_at_the_fermi_level_per_eV_per_atom_of_its_element": {"La 5d": 0.25, "La 4f": 0.043, "Ru 4d": 0.36, "Si 3p": 0.15}}, "structure": {"cell": {"a": 9.852, "b": 12.274, "c": 5.763}, "sites": [["La", "8j", 0.2316, 0.3666, 0], ["Ru", "4a", 0, 0, 0.25], ["Ru", "8j", 0.0951, 0.6442, 0], ["Si", "4b", 0.5, 0, 0.25], ["Si", "8g", 0, 0.2115, 0.25], ["Si", "8j", 0.1598, 0.0982, 0]], "relaxed_in": "r²SCAN", "starting_structure": "a guess, made by putting other elements into another crystal's structure, and relaxing or resizing it with learned potentials"}, "ground_state": {"method": "r²SCAN", "program": "our DFT code", "energy_above_hull_meV_per_atom": 39, "magnetic_order": "none"}, "notes_on_the_results": {"notes": ["Within 1.5 eV of the Fermi level the density of states, per eV and atom and averaged over about 0.1 eV, is highest (1.21) at the lower end of that range. Within 1.5 eV of the Fermi level it is lowest (0.23) at +0.10 eV.", "The remaining notes are on the crystal's structure and ground state.", "The crystal lies 39 meV per atom above another structure of this formula, one built by analogy with a form of Sm₂Ru₃Si₅, in space group P4/mnc."]}, "run_times": {"this_property": ["Our DFT code, r²SCAN single point with density of states (20 atoms, 7×7×7 k-mesh, 13×13×13 k-mesh for the density of states): 1.7 min on 16 vCPUs (AMD EPYC)."]}}